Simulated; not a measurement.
{"series": "Thermal ALD on tetragonal MoSi₂(110) with SiHCl3 and then H2", "what_changes": "the metal's precursor", "about": "These values are gathered from the members' own records, and the series may have further members that aren't given here. A pair of members is compared in the methods that have both. The methods disagree on it if two put it in opposite orders, each by more than any stated margin, and it's otherwise too close to tell if one is within that margin. Signs are counted likewise. A percentage is null where the mean size is within the margin. Agreement between methods doesn't show that they're right.", "quantities": [{"quantity": "the lowest temperature at which the film grows, limited or not, in K", "methods_and_checks": ["Our own mean-field simulations of thermal ALD on one face of the film, every 25 °C from 50 to 650 °C, with rate constants from plane-wave DFT: rev-vdW-DF2's structures and vibrations, and each functional's single points. Doses are 10 Pa of the precursor for 2 s and 100 Pa of each co-reactant for 10 s. optB88-vdW is close kin to rev-vdW-DF2, and RPBE has no dispersion, which can give a molecule a false barrier to landing. The model has only the film's own surface and buries free carbon only where a quantity says so, so it can miss the decomposition that ends a real window. It assumes that by-products never return, so that an uphill cycle can run, that a dose of Si or B limits itself, and that just one layer of a compound film can react in a cycle, and mixes freely. It also assumes that H and a co-reactant's own species don't crowd the precursor's, though in DFT's layers they do. Many windows rest on that, so a note gives rev-vdW-DF2's value with shared crowding where it differs. Each cycle has its own list of steps, whose choice can change a carbon-bearing precursor's growth hundreds of times, and decide whether there is any. A full layer can jam, since a step's products need their whole size in it, which can give a false lack of growth. Growth counts as the film's where it's near its composition, the precursor doesn't go on depositing with its residues, and no one foreign solid stays favoured, with over one atom a nm² of its foreign elements on the face, through all the doses (in unlimited growth, the precursor's) of the last cycle, or of most of the last ones where they swing. One usually is after some dose, so a real film may be impure. Growth doesn't count as self-limited where a longer dose of the precursor, or of a co-reactant with Al or Zn, was found to raise the deposit steeply, to several layers. All four functionals put every checked deposition from a halide, a carbonyl or RuO4 too far uphill, by about half of its enthalpy's mean size, so a lack of growth, or etching, may be false even where they agree. This model missed our pass mark against published processes (70% of each outcome right, and temperatures within 50 K, better than guessing their median and 75% in order). So did an earlier version, whose cases guided its changes. It ran at its own doses, on flat faces, and is fitted to no case, but wasn't built blind to any. Growth counted, self-limited or not, at any temperature that the paper tried, unless one foreign solid stayed favoured. The figures are rev-vdW-DF2's. Its new cases are too few for a pass. Of 6 processes that grew the metal, it grew it in 3, but all of those are just old cases with one more dose. In 6 that grew an oxide or a nitride, it grew no metal, but nothing else either. For 7 precursors, its temperatures of decomposition were a mean 219 K from the published ones (42% of the absolute temperature; +162 K with its sign), or 120 K (23%; +40 K) if their carbon can become graphite, against 85 K for guessing their median. Many of the published ones are only upper bounds, and one is disputed. On the old cases, which are no test of the changes, it grew the metal in 19 of the 24 that did (RPBE in 4, and rev-vdW-DF2 in 2 if every adsorbate crowds every other), and wrongly in 3 of the 11 that didn't. It was off by 78 K (16%; +58 K) in 18 lowest reported temperatures of growth, against 47 K for guessing, and by 267 K (50%; +255 K) in 8 of decomposition, or 126 K (24%; +37 K) with graphite, against 86 K. Temperatures outside 50 to 650 °C count as those ends, and without graphite 9 of the 15 precursors didn't decompose below 650 °C. Most of the processes that grew the metal burn the ligands of Ru, Rh or Ir, and none confirms the model's growth from a chloride, or of a silicide or an aluminide. The model also missed our pass mark on published processes for Co, Cu, Ni, Pt, W and four nitrides, with no silicide or aluminide among them. They were listed beforehand, but the model was then changed after runs on closely related cycles, and a few weren't calculated. In rev-vdW-DF2 it grew the metal in 13 of 15 that did (7 if every adsorbate crowds every other, and 4 in RPBE), though two of those were only a Cu precursor's own decomposition. The count stayed at 13 until more of nitrogen's steps were added, which made it 14, but that came after these results had been seen, so the gain is no test. It grew the metal in just 2 of 12 more that had been set aside as poorer tests. It grew a conducting nitride in 2 of 10 that did, and only from 450 °C. Of 28 that gave an oxide, another nitride or nothing, it wrongly grew the conductor in 11 (4 with that crowding), and nothing in 14. With O₂ or O₃ as the only co-reactant, all 12 processes of Co, Cu, Ni and W really gave oxides, but it gave the metal in 7. It was off by a mean 122 K (23% of the absolute temperature; +89 K with its sign) in 11 lowest reported temperatures of growth, most of all on the nitrides, against 79 K for guessing their median. In 11 temperatures of decomposition, many only bounds and none on Cu or Ni, it was off by 264 K (51%; +264 K), or 135 K (26%; +84 K) with graphite, against 66 K. Those figures count as 650 °C the 2 that didn't grow below that, and the 7 that didn't decompose (1 with graphite)."], "members": [{"member": "Mo((CH3)3CN)2(N(CH3)2)2", "note": "None up to 923 K in rev-vdW-DF2, r²SCAN+rVV10, optB88-vdW and RPBE. With shared crowding, 748 K. The cycles already deposit from 648 K in rev-vdW-DF2 (solid Si3N4), 898 K in r²SCAN+rVV10 (solid Si3N4) and 673 K in optB88-vdW (solid Si3N4), and only the favouring of that solid keeps this from counting. How much of it would form wasn't calculated. Any metal from the precursor by itself grows at this compound face's rates, though it would soon cover the face, so such growth may be false. The precursor's carbon has no sink in the model's main runs, so any that stays shuts the face, and limits the growth by assumption. A lack of deposition by the precursor alone, or a window's upper end, is therefore no sign that it's stable. In the other limit, if its carbon can also become graphite with no barrier, which may be too easy, the precursor alone first goes on depositing at 400 °C in rev-vdW-DF2. Only bare C atoms and chains become graphite, so any other fragments can jam the face, and delay that by over 100 K. Near or below the simulated amounts of N*, DFT's layers rebuild the face or react, so their saturation is unsure, and a real face may go on reacting."}, {"member": "Mo(C6H6)2", "note": "None up to 923 K in optB88-vdW and RPBE. With shared crowding, 523 K. The cycles already deposit from 523 K in optB88-vdW (solid SiC), and only the favouring of that solid keeps this from counting. How much of it would form wasn't calculated. The model keeps such atoms on top, for another dose to remove, so a real film may be less pure, or that solid. The precursor's carbon has no sink in the model's main runs, so any that stays shuts the face, and limits the growth by assumption. A lack of deposition by the precursor alone, or a window's upper end, is therefore no sign that it's stable. In the other limit, if its carbon can also become graphite with no barrier, which may be too easy, the precursor alone first goes on depositing at 475 °C in rev-vdW-DF2. Only bare C atoms and chains become graphite, so any other fragments can jam the face, and delay that by over 100 K. ", "rev-vdW-DF2": 448.0, "r²SCAN+rVV10": 498.0}, {"member": "Mo(CO)6", "note": "None up to 923 K in rev-vdW-DF2, r²SCAN+rVV10, optB88-vdW and RPBE. With shared crowding, 523 K. The cycles already deposit from 498 K in rev-vdW-DF2 (solid C), 498 K in r²SCAN+rVV10 (solid SiO2) and 498 K in optB88-vdW (solid C), and only the favouring of that solid keeps this from counting. How much of it would form wasn't calculated. Any metal from the precursor by itself grows at this compound face's rates, though it would soon cover the face, so such growth may be false. The precursor's carbon has no sink in the model's main runs, so any that stays shuts the face, and limits the growth by assumption. A lack of deposition by the precursor alone, or a window's upper end, is therefore no sign that it's stable. Only bare C atoms and chains become graphite, so any other fragments can jam the face, and delay that by over 100 K."}, {"member": "Mo(N(CH3)2)4", "note": "None up to 923 K in rev-vdW-DF2, r²SCAN+rVV10, optB88-vdW and RPBE. The cycles already deposit from 498 K in rev-vdW-DF2 (solid Si3N4), 523 K in r²SCAN+rVV10 (solid Si3N4) and 473 K in optB88-vdW (solid C), and only the favouring of that solid keeps this from counting. How much of it would form wasn't calculated. Any metal from the precursor by itself grows at this compound face's rates, though it would soon cover the face, so such growth may be false. The precursor's carbon has no sink in the model's main runs, so any that stays shuts the face, and limits the growth by assumption. A lack of deposition by the precursor alone, or a window's upper end, is therefore no sign that it's stable. Only bare C atoms and chains become graphite, so any other fragments can jam the face, and delay that by over 100 K. Growth counts as self-limited at 525 to 650 °C in rev-vdW-DF2; 525 to 650 °C in r²SCAN+rVV10; 475 to 650 °C in optB88-vdW, though it's unlimited at a lower temperature. Only thresholds tell the two apart, so it may still rise in step with the dose."}, {"member": "Mo(PF3)6", "note": "None up to 923 K in rev-vdW-DF2, r²SCAN+rVV10, optB88-vdW and RPBE. "}, {"member": "MoBr4", "note": "With shared crowding, 623 K. Any metal from the precursor by itself grows at this compound face's rates, though it would soon cover the face, so such growth may be false. That rate is an upper bound, and the pressure can be several powers of ten off, so any etching, onset or end of growth there is unsure.", "rev-vdW-DF2": 423.0, "r²SCAN+rVV10": 498.0, "optB88-vdW": 398.0, "RPBE": 448.0}, {"member": "MoCl4", "note": "With shared crowding, 623 K. That rate is an upper bound, and the pressure can be several powers of ten off, so any etching, onset or end of growth there is unsure. In rev-vdW-DF2 at 250 to 400 °C a dose converts or removes nearly all of the main solid in the one layer within reach, so with a deeper reach it might go on.", "rev-vdW-DF2": 398.0, "r²SCAN+rVV10": 498.0, "optB88-vdW": 398.0, "RPBE": 423.0}, {"member": "MoCl5", "note": "None up to 923 K in RPBE. With shared crowding, 548 K. The model keeps such atoms on top, for another dose to remove, so a real film may be less pure, or that solid. MoCl4 leaves as fast as its vapour pressure in the model allows at 50 to 75 °C in optB88-vdW. That rate is an upper bound, and the pressure can be several powers of ten off, so any etching, onset or end of growth there is unsure. In rev-vdW-DF2 at 100 to 400 °C a dose converts or removes nearly all of the main solid in the one layer within reach, so with a deeper reach it might go on.", "rev-vdW-DF2": 573.0, "r²SCAN+rVV10": 748.0, "optB88-vdW": 573.0}, {"member": "MoF5", "note": "Perhaps lower in rev-vdW-DF2 and optB88-vdW. With shared crowding, 473 K. Any metal from the precursor by itself grows at this compound face's rates, though it would soon cover the face, so such growth may be false. That rate is an upper bound, and the pressure can be several powers of ten off, so any etching, onset or end of growth there is unsure.", "rev-vdW-DF2": 323.0, "r²SCAN+rVV10": 373.0, "optB88-vdW": 323.0, "RPBE": 398.0}, {"member": "MoF6", "note": "Perhaps lower in rev-vdW-DF2 and optB88-vdW. With shared crowding, 373 K. The model keeps such atoms on top, for another dose to remove, so a real film may be less pure, or that solid. MoF4 or MoF5 leaves as fast as its vapour pressure in the model allows at 100 to 125 °C in rev-vdW-DF2; 50 °C in optB88-vdW. That rate is an upper bound, and the pressure can be several powers of ten off, so any etching, onset or end of growth there is unsure. In rev-vdW-DF2 at 75 to 400 °C a dose converts or removes nearly all of the main solid in the one layer within reach, so with a deeper reach it might go on. Near or below the simulated amounts of F*, DFT's layers rebuild the face or react, so their saturation is unsure, and a real face may go on reacting.", "rev-vdW-DF2": 323.0, "r²SCAN+rVV10": 523.0, "optB88-vdW": 323.0, "RPBE": 373.0}, {"member": "MoH2Cp2", "note": "None up to 923 K in rev-vdW-DF2, r²SCAN+rVV10, optB88-vdW and RPBE. The cycles already deposit from 798 K in rev-vdW-DF2 (solid C), 873 K in r²SCAN+rVV10 (solid SiC) and 798 K in optB88-vdW (solid C), and only the favouring of that solid keeps this from counting. How much of it would form wasn't calculated. As the precursor lands, a ligand already lets go of much of its hold on the metal, so its binding includes that, and its first barriers aren't those of the whole molecule. Whether a search finds such a form is partly chance, and can make similar precursors' binding differ by over 2 eV. The precursor's carbon has no sink in the model's main runs, so any that stays shuts the face, and limits the growth by assumption. A lack of deposition by the precursor alone, or a window's upper end, is therefore no sign that it's stable. In the other limit, if its carbon can also become graphite with no barrier, which may be too easy, the precursor alone first goes on depositing at 575 °C in rev-vdW-DF2. Only bare C atoms and chains become graphite, so any other fragments can jam the face, and delay that by over 100 K. "}, {"member": "MoI4", "note": "With shared crowding, 623 K. Any metal from the precursor by itself grows at this compound face's rates, though it would soon cover the face, so such growth may be false. MoI3 leaves as fast as its vapour pressure in the model allows at 400 to 475 °C in rev-vdW-DF2; 425 to 575 °C in r²SCAN+rVV10; 425 to 500 °C in optB88-vdW. That rate is an upper bound, and the pressure can be several powers of ten off, so any etching, onset or end of growth there is unsure. In rev-vdW-DF2 MoI4's dose is over 10,000 times its vapour pressure at 50 to 75 °C, so it would probably just condense there. The model doesn't let it, so any growth there may be false.", "rev-vdW-DF2": 473.0, "r²SCAN+rVV10": 548.0, "optB88-vdW": 423.0, "RPBE": 448.0}, {"member": "MoO2Br2", "note": "None up to 923 K in RPBE. With shared crowding, 623 K. The cycles already deposit from 523 K in rev-vdW-DF2 (solid SiO2), 623 K in r²SCAN+rVV10 (solid SiO2), 523 K in optB88-vdW (solid SiO2) and 523 K in RPBE (solid SiO2), and only the favouring of that solid keeps this from counting. How much of it would form wasn't calculated. At 400 °C rev-vdW-DF2 favours solid SiO2 after MoO2Br2, by 0.84 eV an atom. The model keeps such atoms on top, for another dose to remove, so a real film may be less pure, or that solid. That rate is an upper bound, and the pressure can be several powers of ten off, so any etching, onset or end of growth there is unsure. Up to 400 °C the film is etched as MoO2Cl2 in only some functionals (400 °C in RPBE), so that may be their error.", "rev-vdW-DF2": 673.0, "r²SCAN+rVV10": 823.0, "optB88-vdW": 673.0}, {"member": "MoO2Cl2", "note": "With shared crowding, 648 K. The cycles already deposit from 498 K in rev-vdW-DF2 (solid SiO2), 548 K in r²SCAN+rVV10 (solid SiO2) and 523 K in RPBE (solid SiO2), and only the favouring of that solid keeps this from counting. How much of it would form wasn't calculated. MoO2Cl or SiO leaves as fast as its vapour pressure in the model allows at 450 and 550 to 650 °C in rev-vdW-DF2; 500 to 525 °C in r²SCAN+rVV10; 475 and 575 to 650 °C in optB88-vdW; 425 to 525 °C in RPBE. That rate is an upper bound, and the pressure can be several powers of ten off, so any etching, onset or end of growth there is unsure. Such swings need the model's uniform layer, and may not be real.", "rev-vdW-DF2": 698.0, "r²SCAN+rVV10": 798.0, "optB88-vdW": 698.0, "RPBE": 623.0}, {"member": "MoOCl4", "note": "None up to 923 K in RPBE. With shared crowding, none. The cycles already deposit from 623 K in rev-vdW-DF2 (solid SiO2) and 598 K in optB88-vdW (solid SiO2), and only the favouring of that solid keeps this from counting. How much of it would form wasn't calculated. At 400 °C rev-vdW-DF2 favours solid MoO2 after MoOCl4, by 0.55 eV an atom. The model keeps such atoms on top, for another dose to remove, so a real film may be less pure, or that solid.", "rev-vdW-DF2": 648.0, "r²SCAN+rVV10": 748.0, "optB88-vdW": 648.0}], "agreement": {"all methods but RPBE": {"on_each_member's_sign": {"agree": 10, "disagree": 0}, "on_each_pair's_order": {"agree": 31, "disagree": 0, "too_close_to_tell": 14}}, "all methods": {"on_each_member's_sign": {"agree": 10, "disagree": 0}, "on_each_pair's_order": {"agree": 30, "disagree": 0, "too_close_to_tell": 15}}, "r²SCAN+rVV10 against rev-vdW-DF2": {"on_each_member's_sign": {"agree": 10, "disagree": 0}, "on_each_pair's_order": {"agree": 33, "disagree": 0, "too_close_to_tell": 12}, "mean_difference": 108.0, "mean_absolute_difference_as_percent_of_the_mean_size": 21.6, "mean_absolute_difference_in_changes_between_members_as_percent_of_their_mean_size": 35.4}, "optB88-vdW against rev-vdW-DF2": {"on_each_member's_sign": {"agree": 9, "disagree": 0}, "on_each_pair's_order": {"agree": 30, "disagree": 0, "too_close_to_tell": 6}, "mean_difference": -8.33, "mean_absolute_difference_as_percent_of_the_mean_size": 1.7, "mean_absolute_difference_in_changes_between_members_as_percent_of_their_mean_size": 8.6}, "RPBE against rev-vdW-DF2": {"on_each_member's_sign": {"agree": 6, "disagree": 0}, "on_each_pair's_order": {"agree": 10, "disagree": 0, "too_close_to_tell": 5}, "mean_difference": 12.5, "mean_absolute_difference_as_percent_of_the_mean_size": 10.4, "mean_absolute_difference_in_changes_between_members_as_percent_of_their_mean_size": 41.5}}}, {"quantity": "the lowest temperature at which the precursor by itself goes on depositing its metal, or a carbide, nitride, oxide or phosphide of it, in K", "methods_and_checks": ["Our own mean-field simulations of thermal ALD on one face of the film, every 25 °C from 50 to 650 °C, with rate constants from plane-wave DFT: rev-vdW-DF2's structures and vibrations, and each functional's single points. Doses are 10 Pa of the precursor for 2 s and 100 Pa of each co-reactant for 10 s. optB88-vdW is close kin to rev-vdW-DF2, and RPBE has no dispersion, which can give a molecule a false barrier to landing. The model has only the film's own surface and buries free carbon only where a quantity says so, so it can miss the decomposition that ends a real window. It assumes that by-products never return, so that an uphill cycle can run, that a dose of Si or B limits itself, and that just one layer of a compound film can react in a cycle, and mixes freely. It also assumes that H and a co-reactant's own species don't crowd the precursor's, though in DFT's layers they do. Many windows rest on that, so a note gives rev-vdW-DF2's value with shared crowding where it differs. Each cycle has its own list of steps, whose choice can change a carbon-bearing precursor's growth hundreds of times, and decide whether there is any. A full layer can jam, since a step's products need their whole size in it, which can give a false lack of growth. Growth counts as the film's where it's near its composition, the precursor doesn't go on depositing with its residues, and no one foreign solid stays favoured, with over one atom a nm² of its foreign elements on the face, through all the doses (in unlimited growth, the precursor's) of the last cycle, or of most of the last ones where they swing. One usually is after some dose, so a real film may be impure. Growth doesn't count as self-limited where a longer dose of the precursor, or of a co-reactant with Al or Zn, was found to raise the deposit steeply, to several layers. All four functionals put every checked deposition from a halide, a carbonyl or RuO4 too far uphill, by about half of its enthalpy's mean size, so a lack of growth, or etching, may be false even where they agree. This model missed our pass mark against published processes (70% of each outcome right, and temperatures within 50 K, better than guessing their median and 75% in order). So did an earlier version, whose cases guided its changes. It ran at its own doses, on flat faces, and is fitted to no case, but wasn't built blind to any. Growth counted, self-limited or not, at any temperature that the paper tried, unless one foreign solid stayed favoured. The figures are rev-vdW-DF2's. Its new cases are too few for a pass. Of 6 processes that grew the metal, it grew it in 3, but all of those are just old cases with one more dose. In 6 that grew an oxide or a nitride, it grew no metal, but nothing else either. For 7 precursors, its temperatures of decomposition were a mean 219 K from the published ones (42% of the absolute temperature; +162 K with its sign), or 120 K (23%; +40 K) if their carbon can become graphite, against 85 K for guessing their median. Many of the published ones are only upper bounds, and one is disputed. On the old cases, which are no test of the changes, it grew the metal in 19 of the 24 that did (RPBE in 4, and rev-vdW-DF2 in 2 if every adsorbate crowds every other), and wrongly in 3 of the 11 that didn't. It was off by 78 K (16%; +58 K) in 18 lowest reported temperatures of growth, against 47 K for guessing, and by 267 K (50%; +255 K) in 8 of decomposition, or 126 K (24%; +37 K) with graphite, against 86 K. Temperatures outside 50 to 650 °C count as those ends, and without graphite 9 of the 15 precursors didn't decompose below 650 °C. Most of the processes that grew the metal burn the ligands of Ru, Rh or Ir, and none confirms the model's growth from a chloride, or of a silicide or an aluminide. The model also missed our pass mark on published processes for Co, Cu, Ni, Pt, W and four nitrides, with no silicide or aluminide among them. They were listed beforehand, but the model was then changed after runs on closely related cycles, and a few weren't calculated. In rev-vdW-DF2 it grew the metal in 13 of 15 that did (7 if every adsorbate crowds every other, and 4 in RPBE), though two of those were only a Cu precursor's own decomposition. The count stayed at 13 until more of nitrogen's steps were added, which made it 14, but that came after these results had been seen, so the gain is no test. It grew the metal in just 2 of 12 more that had been set aside as poorer tests. It grew a conducting nitride in 2 of 10 that did, and only from 450 °C. Of 28 that gave an oxide, another nitride or nothing, it wrongly grew the conductor in 11 (4 with that crowding), and nothing in 14. With O₂ or O₃ as the only co-reactant, all 12 processes of Co, Cu, Ni and W really gave oxides, but it gave the metal in 7. It was off by a mean 122 K (23% of the absolute temperature; +89 K with its sign) in 11 lowest reported temperatures of growth, most of all on the nitrides, against 79 K for guessing their median. In 11 temperatures of decomposition, many only bounds and none on Cu or Ni, it was off by 264 K (51%; +264 K), or 135 K (26%; +84 K) with graphite, against 66 K. Those figures count as 650 °C the 2 that didn't grow below that, and the 7 that didn't decompose (1 with graphite)."], "members": [{"member": "Mo((CH3)3CN)2(N(CH3)2)2", "note": "No temperature can be given in rev-vdW-DF2, r²SCAN+rVV10 and RPBE. With shared crowding, 923 K. Any metal from the precursor by itself grows at this compound face's rates, though it would soon cover the face, so such growth may be false. The precursor's carbon has no sink in the model's main runs, so any that stays shuts the face, and limits the growth by assumption. A lack of deposition by the precursor alone, or a window's upper end, is therefore no sign that it's stable. In the other limit, if its carbon can also become graphite with no barrier, which may be too easy, the precursor alone first goes on depositing at 400 °C in rev-vdW-DF2. Only bare C atoms and chains become graphite, so any other fragments can jam the face, and delay that by over 100 K. Near or below the simulated amounts of N*, DFT's layers rebuild the face or react, so their saturation is unsure, and a real face may go on reacting.", "optB88-vdW": 898.0}, {"member": "Mo(C6H6)2", "note": "No temperature can be given in rev-vdW-DF2, r²SCAN+rVV10, optB88-vdW and RPBE. The precursor's carbon has no sink in the model's main runs, so any that stays shuts the face, and limits the growth by assumption. A lack of deposition by the precursor alone, or a window's upper end, is therefore no sign that it's stable. In the other limit, if its carbon can also become graphite with no barrier, which may be too easy, the precursor alone first goes on depositing at 475 °C in rev-vdW-DF2. Only bare C atoms and chains become graphite, so any other fragments can jam the face, and delay that by over 100 K."}, {"member": "Mo(CO)6", "note": "No temperature can be given in RPBE. Any metal from the precursor by itself grows at this compound face's rates, though it would soon cover the face, so such growth may be false. The precursor's carbon has no sink in the model's main runs, so any that stays shuts the face, and limits the growth by assumption. A lack of deposition by the precursor alone, or a window's upper end, is therefore no sign that it's stable. Only bare C atoms and chains become graphite, so any other fragments can jam the face, and delay that by over 100 K.", "rev-vdW-DF2": 498.0, "r²SCAN+rVV10": 523.0, "optB88-vdW": 498.0}, {"member": "Mo(N(CH3)2)4", "note": "No temperature can be given in RPBE. Any metal from the precursor by itself grows at this compound face's rates, though it would soon cover the face, so such growth may be false. The precursor's carbon has no sink in the model's main runs, so any that stays shuts the face, and limits the growth by assumption. A lack of deposition by the precursor alone, or a window's upper end, is therefore no sign that it's stable. Only bare C atoms and chains become graphite, so any other fragments can jam the face, and delay that by over 100 K.", "rev-vdW-DF2": 498.0, "r²SCAN+rVV10": 523.0, "optB88-vdW": 473.0}, {"member": "Mo(PF3)6", "note": "None up to 923 K in rev-vdW-DF2, r²SCAN+rVV10, optB88-vdW and RPBE."}, {"member": "MoBr4", "note": "None up to 923 K in r²SCAN+rVV10. Any metal from the precursor by itself grows at this compound face's rates, though it would soon cover the face, so such growth may be false. MoBr3 leaves as fast as its vapour pressure in the model allows at 400 °C in r²SCAN+rVV10. That rate is an upper bound, and the pressure can be several powers of ten off, so any etching, onset or end of growth there is unsure.", "rev-vdW-DF2": 798.0, "optB88-vdW": 798.0, "RPBE": 648.0}, {"member": "MoCl4", "note": "None up to 923 K in rev-vdW-DF2, r²SCAN+rVV10, optB88-vdW and RPBE."}, {"member": "MoCl5", "note": "None up to 923 K in rev-vdW-DF2, r²SCAN+rVV10, optB88-vdW and RPBE."}, {"member": "MoF5", "note": "None up to 923 K in r²SCAN+rVV10 and RPBE. Any metal from the precursor by itself grows at this compound face's rates, though it would soon cover the face, so such growth may be false. That rate is an upper bound, and the pressure can be several powers of ten off, so any etching, onset or end of growth there is unsure.", "rev-vdW-DF2": 698.0, "optB88-vdW": 698.0}, {"member": "MoF6", "note": "None up to 923 K in rev-vdW-DF2, r²SCAN+rVV10, optB88-vdW and RPBE. Near or below the simulated amounts of F*, DFT's layers rebuild the face or react, so their saturation is unsure, and a real face may go on reacting."}, {"member": "MoH2Cp2", "note": "No temperature can be given in rev-vdW-DF2, r²SCAN+rVV10, optB88-vdW and RPBE. As the precursor lands, a ligand already lets go of much of its hold on the metal, so its binding includes that, and its first barriers aren't those of the whole molecule. Whether a search finds such a form is partly chance, and can make similar precursors' binding differ by over 2 eV. The precursor's carbon has no sink in the model's main runs, so any that stays shuts the face, and limits the growth by assumption. A lack of deposition by the precursor alone, or a window's upper end, is therefore no sign that it's stable. In the other limit, if its carbon can also become graphite with no barrier, which may be too easy, the precursor alone first goes on depositing at 575 °C in rev-vdW-DF2. Only bare C atoms and chains become graphite, so any other fragments can jam the face, and delay that by over 100 K."}, {"member": "MoI4", "note": "Any metal from the precursor by itself grows at this compound face's rates, though it would soon cover the face, so such growth may be false. MoI3 leaves as fast as its vapour pressure in the model allows at 400 to 475 °C in rev-vdW-DF2; 425 to 575 °C in r²SCAN+rVV10; 425 to 500 °C in optB88-vdW. That rate is an upper bound, and the pressure can be several powers of ten off, so any etching, onset or end of growth there is unsure. In rev-vdW-DF2 MoI4's dose is over 10,000 times its vapour pressure at 50 to 75 °C, so it would probably just condense there. The model doesn't let it, so any growth there may be false.", "rev-vdW-DF2": 648.0, "r²SCAN+rVV10": 748.0, "optB88-vdW": 648.0, "RPBE": 573.0}, {"member": "MoO2Br2", "note": "None up to 923 K in rev-vdW-DF2, r²SCAN+rVV10, optB88-vdW and RPBE. MoO2Br or SiO leaves as fast as its vapour pressure in the model allows at 550 to 575 °C in rev-vdW-DF2; 500 and 575 °C in optB88-vdW; 425 °C in RPBE. That rate is an upper bound, and the pressure can be several powers of ten off, so any etching, onset or end of growth there is unsure."}, {"member": "MoO2Cl2", "note": "None up to 923 K in rev-vdW-DF2, r²SCAN+rVV10, optB88-vdW and RPBE. SiO leaves as fast as its vapour pressure in the model allows at 550 °C in rev-vdW-DF2; 425 °C in RPBE. That rate is an upper bound, and the pressure can be several powers of ten off, so any etching, onset or end of growth there is unsure."}, {"member": "MoOCl4", "note": "None up to 923 K in rev-vdW-DF2, r²SCAN+rVV10, optB88-vdW and RPBE."}], "agreement": {"all methods but RPBE": {"on_each_member's_sign": {"agree": 5, "disagree": 0}, "on_each_pair's_order": {"agree": 9, "disagree": 0, "too_close_to_tell": 1}}, "all methods": {"on_each_member's_sign": {"agree": 5, "disagree": 0}, "on_each_pair's_order": {"agree": 9, "disagree": 0, "too_close_to_tell": 1}}, "rev-vdW-DF2 against optB88-vdW": {"on_each_member's_sign": {"agree": 5, "disagree": 0}, "on_each_pair's_order": {"agree": 9, "disagree": 0, "too_close_to_tell": 1}, "mean_difference": 5.0, "mean_absolute_difference_as_percent_of_the_mean_size": 0.8, "mean_absolute_difference_in_changes_between_members_as_percent_of_their_mean_size": 5.9}, "r²SCAN+rVV10 against optB88-vdW": {"on_each_member's_sign": {"agree": 3, "disagree": 0}, "on_each_pair's_order": {"agree": 2, "disagree": 0, "too_close_to_tell": 1}, "mean_difference": 58.3, "mean_absolute_difference_as_percent_of_the_mean_size": 10.8, "mean_absolute_difference_in_changes_between_members_as_percent_of_their_mean_size": 42.9}, "RPBE against optB88-vdW": {"on_each_member's_sign": {"agree": 2, "disagree": 0}, "on_each_pair's_order": {"agree": 1, "disagree": 0}, "mean_difference": -112.0, "mean_absolute_difference_as_percent_of_the_mean_size": 15.6, "mean_absolute_difference_in_changes_between_members_as_percent_of_their_mean_size": 50.0}}}, {"quantity": "the lowest temperature at which one dose of the precursor by itself leaves a C atom a nm² in broken ligands, in K", "methods_and_checks": ["Our own mean-field simulations of thermal ALD on one face of the film, every 25 °C from 50 to 650 °C, with rate constants from plane-wave DFT: rev-vdW-DF2's structures and vibrations, and each functional's single points. Doses are 10 Pa of the precursor for 2 s and 100 Pa of each co-reactant for 10 s. optB88-vdW is close kin to rev-vdW-DF2, and RPBE has no dispersion, which can give a molecule a false barrier to landing. The model has only the film's own surface and buries free carbon only where a quantity says so, so it can miss the decomposition that ends a real window. It assumes that by-products never return, so that an uphill cycle can run, that a dose of Si or B limits itself, and that just one layer of a compound film can react in a cycle, and mixes freely. It also assumes that H and a co-reactant's own species don't crowd the precursor's, though in DFT's layers they do. Many windows rest on that, so a note gives rev-vdW-DF2's value with shared crowding where it differs. Each cycle has its own list of steps, whose choice can change a carbon-bearing precursor's growth hundreds of times, and decide whether there is any. A full layer can jam, since a step's products need their whole size in it, which can give a false lack of growth. Growth counts as the film's where it's near its composition, the precursor doesn't go on depositing with its residues, and no one foreign solid stays favoured, with over one atom a nm² of its foreign elements on the face, through all the doses (in unlimited growth, the precursor's) of the last cycle, or of most of the last ones where they swing. One usually is after some dose, so a real film may be impure. Growth doesn't count as self-limited where a longer dose of the precursor, or of a co-reactant with Al or Zn, was found to raise the deposit steeply, to several layers. All four functionals put every checked deposition from a halide, a carbonyl or RuO4 too far uphill, by about half of its enthalpy's mean size, so a lack of growth, or etching, may be false even where they agree. This model missed our pass mark against published processes (70% of each outcome right, and temperatures within 50 K, better than guessing their median and 75% in order). So did an earlier version, whose cases guided its changes. It ran at its own doses, on flat faces, and is fitted to no case, but wasn't built blind to any. Growth counted, self-limited or not, at any temperature that the paper tried, unless one foreign solid stayed favoured. The figures are rev-vdW-DF2's. Its new cases are too few for a pass. Of 6 processes that grew the metal, it grew it in 3, but all of those are just old cases with one more dose. In 6 that grew an oxide or a nitride, it grew no metal, but nothing else either. For 7 precursors, its temperatures of decomposition were a mean 219 K from the published ones (42% of the absolute temperature; +162 K with its sign), or 120 K (23%; +40 K) if their carbon can become graphite, against 85 K for guessing their median. Many of the published ones are only upper bounds, and one is disputed. On the old cases, which are no test of the changes, it grew the metal in 19 of the 24 that did (RPBE in 4, and rev-vdW-DF2 in 2 if every adsorbate crowds every other), and wrongly in 3 of the 11 that didn't. It was off by 78 K (16%; +58 K) in 18 lowest reported temperatures of growth, against 47 K for guessing, and by 267 K (50%; +255 K) in 8 of decomposition, or 126 K (24%; +37 K) with graphite, against 86 K. Temperatures outside 50 to 650 °C count as those ends, and without graphite 9 of the 15 precursors didn't decompose below 650 °C. Most of the processes that grew the metal burn the ligands of Ru, Rh or Ir, and none confirms the model's growth from a chloride, or of a silicide or an aluminide. The model also missed our pass mark on published processes for Co, Cu, Ni, Pt, W and four nitrides, with no silicide or aluminide among them. They were listed beforehand, but the model was then changed after runs on closely related cycles, and a few weren't calculated. In rev-vdW-DF2 it grew the metal in 13 of 15 that did (7 if every adsorbate crowds every other, and 4 in RPBE), though two of those were only a Cu precursor's own decomposition. The count stayed at 13 until more of nitrogen's steps were added, which made it 14, but that came after these results had been seen, so the gain is no test. It grew the metal in just 2 of 12 more that had been set aside as poorer tests. It grew a conducting nitride in 2 of 10 that did, and only from 450 °C. Of 28 that gave an oxide, another nitride or nothing, it wrongly grew the conductor in 11 (4 with that crowding), and nothing in 14. With O₂ or O₃ as the only co-reactant, all 12 processes of Co, Cu, Ni and W really gave oxides, but it gave the metal in 7. It was off by a mean 122 K (23% of the absolute temperature; +89 K with its sign) in 11 lowest reported temperatures of growth, most of all on the nitrides, against 79 K for guessing their median. In 11 temperatures of decomposition, many only bounds and none on Cu or Ni, it was off by 264 K (51%; +264 K), or 135 K (26%; +84 K) with graphite, against 66 K. Those figures count as 650 °C the 2 that didn't grow below that, and the 7 that didn't decompose (1 with graphite)."], "members": [{"member": "Mo((CH3)3CN)2(N(CH3)2)2", "note": "None up to 923 K in RPBE. Perhaps lower in rev-vdW-DF2, r²SCAN+rVV10 and optB88-vdW. Any metal from the precursor by itself grows at this compound face's rates, though it would soon cover the face, so such growth may be false. The precursor's carbon has no sink in the model's main runs, so any that stays shuts the face, and limits the growth by assumption. A lack of deposition by the precursor alone, or a window's upper end, is therefore no sign that it's stable. In the other limit, if its carbon can also become graphite with no barrier, which may be too easy, the precursor alone first goes on depositing at 400 °C in rev-vdW-DF2. Only bare C atoms and chains become graphite, so any other fragments can jam the face, and delay that by over 100 K. Near or below the simulated amounts of N*, DFT's layers rebuild the face or react, so their saturation is unsure, and a real face may go on reacting.", "rev-vdW-DF2": 323.0, "r²SCAN+rVV10": 323.0, "optB88-vdW": 323.0}, {"member": "Mo(C6H6)2", "note": "None up to 923 K in RPBE. Perhaps lower in rev-vdW-DF2, r²SCAN+rVV10 and optB88-vdW. The precursor's carbon has no sink in the model's main runs, so any that stays shuts the face, and limits the growth by assumption. A lack of deposition by the precursor alone, or a window's upper end, is therefore no sign that it's stable. In the other limit, if its carbon can also become graphite with no barrier, which may be too easy, the precursor alone first goes on depositing at 475 °C in rev-vdW-DF2. Only bare C atoms and chains become graphite, so any other fragments can jam the face, and delay that by over 100 K.", "rev-vdW-DF2": 323.0, "r²SCAN+rVV10": 323.0, "optB88-vdW": 323.0}, {"member": "Mo(CO)6", "note": "None up to 923 K in RPBE. Any metal from the precursor by itself grows at this compound face's rates, though it would soon cover the face, so such growth may be false. The precursor's carbon has no sink in the model's main runs, so any that stays shuts the face, and limits the growth by assumption. A lack of deposition by the precursor alone, or a window's upper end, is therefore no sign that it's stable. Only bare C atoms and chains become graphite, so any other fragments can jam the face, and delay that by over 100 K.", "rev-vdW-DF2": 748.0, "r²SCAN+rVV10": 748.0, "optB88-vdW": 748.0}, {"member": "Mo(N(CH3)2)4", "note": "None up to 923 K in RPBE. Perhaps lower in rev-vdW-DF2, r²SCAN+rVV10 and optB88-vdW. Any metal from the precursor by itself grows at this compound face's rates, though it would soon cover the face, so such growth may be false. The precursor's carbon has no sink in the model's main runs, so any that stays shuts the face, and limits the growth by assumption. A lack of deposition by the precursor alone, or a window's upper end, is therefore no sign that it's stable. Only bare C atoms and chains become graphite, so any other fragments can jam the face, and delay that by over 100 K.", "rev-vdW-DF2": 323.0, "r²SCAN+rVV10": 323.0, "optB88-vdW": 323.0}, {"member": "MoH2Cp2", "note": "Perhaps lower in rev-vdW-DF2, r²SCAN+rVV10, optB88-vdW and RPBE. As the precursor lands, a ligand already lets go of much of its hold on the metal, so its binding includes that, and its first barriers aren't those of the whole molecule. Whether a search finds such a form is partly chance, and can make similar precursors' binding differ by over 2 eV. The precursor's carbon has no sink in the model's main runs, so any that stays shuts the face, and limits the growth by assumption. A lack of deposition by the precursor alone, or a window's upper end, is therefore no sign that it's stable. In the other limit, if its carbon can also become graphite with no barrier, which may be too easy, the precursor alone first goes on depositing at 575 °C in rev-vdW-DF2. Only bare C atoms and chains become graphite, so any other fragments can jam the face, and delay that by over 100 K.", "rev-vdW-DF2": 323.0, "r²SCAN+rVV10": 323.0, "optB88-vdW": 323.0, "RPBE": 323.0}], "agreement": {"all methods but RPBE": {"on_each_member's_sign": {"agree": 5, "disagree": 0}, "on_each_pair's_order": {"agree": 4, "disagree": 0, "too_close_to_tell": 6}}, "all methods": {"on_each_member's_sign": {"agree": 5, "disagree": 0}, "on_each_pair's_order": {"agree": 4, "disagree": 0, "too_close_to_tell": 6}}, "r²SCAN+rVV10 against rev-vdW-DF2": {"on_each_member's_sign": {"agree": 5, "disagree": 0}, "on_each_pair's_order": {"agree": 4, "disagree": 0, "too_close_to_tell": 6}, "mean_difference": 0.0, "mean_absolute_difference_as_percent_of_the_mean_size": 0.0, "mean_absolute_difference_in_changes_between_members_as_percent_of_their_mean_size": 0.0}, "optB88-vdW against rev-vdW-DF2": {"on_each_member's_sign": {"agree": 5, "disagree": 0}, "on_each_pair's_order": {"agree": 4, "disagree": 0, "too_close_to_tell": 6}, "mean_difference": 0.0, "mean_absolute_difference_as_percent_of_the_mean_size": 0.0, "mean_absolute_difference_in_changes_between_members_as_percent_of_their_mean_size": 0.0}}}, {"quantity": "the lowest temperature at which the precursor by itself goes on depositing if its carbon can also become graphite with no barrier, in K", "methods_and_checks": ["Our own mean-field simulations of thermal ALD on one face of the film, every 25 °C from 50 to 650 °C, with rate constants from plane-wave DFT: rev-vdW-DF2's structures and vibrations, and each functional's single points. Doses are 10 Pa of the precursor for 2 s and 100 Pa of each co-reactant for 10 s. optB88-vdW is close kin to rev-vdW-DF2, and RPBE has no dispersion, which can give a molecule a false barrier to landing. The model has only the film's own surface and buries free carbon only where a quantity says so, so it can miss the decomposition that ends a real window. It assumes that by-products never return, so that an uphill cycle can run, that a dose of Si or B limits itself, and that just one layer of a compound film can react in a cycle, and mixes freely. It also assumes that H and a co-reactant's own species don't crowd the precursor's, though in DFT's layers they do. Many windows rest on that, so a note gives rev-vdW-DF2's value with shared crowding where it differs. Each cycle has its own list of steps, whose choice can change a carbon-bearing precursor's growth hundreds of times, and decide whether there is any. A full layer can jam, since a step's products need their whole size in it, which can give a false lack of growth. Growth counts as the film's where it's near its composition, the precursor doesn't go on depositing with its residues, and no one foreign solid stays favoured, with over one atom a nm² of its foreign elements on the face, through all the doses (in unlimited growth, the precursor's) of the last cycle, or of most of the last ones where they swing. One usually is after some dose, so a real film may be impure. Growth doesn't count as self-limited where a longer dose of the precursor, or of a co-reactant with Al or Zn, was found to raise the deposit steeply, to several layers. All four functionals put every checked deposition from a halide, a carbonyl or RuO4 too far uphill, by about half of its enthalpy's mean size, so a lack of growth, or etching, may be false even where they agree. This model missed our pass mark against published processes (70% of each outcome right, and temperatures within 50 K, better than guessing their median and 75% in order). So did an earlier version, whose cases guided its changes. It ran at its own doses, on flat faces, and is fitted to no case, but wasn't built blind to any. Growth counted, self-limited or not, at any temperature that the paper tried, unless one foreign solid stayed favoured. The figures are rev-vdW-DF2's. Its new cases are too few for a pass. Of 6 processes that grew the metal, it grew it in 3, but all of those are just old cases with one more dose. In 6 that grew an oxide or a nitride, it grew no metal, but nothing else either. For 7 precursors, its temperatures of decomposition were a mean 219 K from the published ones (42% of the absolute temperature; +162 K with its sign), or 120 K (23%; +40 K) if their carbon can become graphite, against 85 K for guessing their median. Many of the published ones are only upper bounds, and one is disputed. On the old cases, which are no test of the changes, it grew the metal in 19 of the 24 that did (RPBE in 4, and rev-vdW-DF2 in 2 if every adsorbate crowds every other), and wrongly in 3 of the 11 that didn't. It was off by 78 K (16%; +58 K) in 18 lowest reported temperatures of growth, against 47 K for guessing, and by 267 K (50%; +255 K) in 8 of decomposition, or 126 K (24%; +37 K) with graphite, against 86 K. Temperatures outside 50 to 650 °C count as those ends, and without graphite 9 of the 15 precursors didn't decompose below 650 °C. Most of the processes that grew the metal burn the ligands of Ru, Rh or Ir, and none confirms the model's growth from a chloride, or of a silicide or an aluminide. The model also missed our pass mark on published processes for Co, Cu, Ni, Pt, W and four nitrides, with no silicide or aluminide among them. They were listed beforehand, but the model was then changed after runs on closely related cycles, and a few weren't calculated. In rev-vdW-DF2 it grew the metal in 13 of 15 that did (7 if every adsorbate crowds every other, and 4 in RPBE), though two of those were only a Cu precursor's own decomposition. The count stayed at 13 until more of nitrogen's steps were added, which made it 14, but that came after these results had been seen, so the gain is no test. It grew the metal in just 2 of 12 more that had been set aside as poorer tests. It grew a conducting nitride in 2 of 10 that did, and only from 450 °C. Of 28 that gave an oxide, another nitride or nothing, it wrongly grew the conductor in 11 (4 with that crowding), and nothing in 14. With O₂ or O₃ as the only co-reactant, all 12 processes of Co, Cu, Ni and W really gave oxides, but it gave the metal in 7. It was off by a mean 122 K (23% of the absolute temperature; +89 K with its sign) in 11 lowest reported temperatures of growth, most of all on the nitrides, against 79 K for guessing their median. In 11 temperatures of decomposition, many only bounds and none on Cu or Ni, it was off by 264 K (51%; +264 K), or 135 K (26%; +84 K) with graphite, against 66 K. Those figures count as 650 °C the 2 that didn't grow below that, and the 7 that didn't decompose (1 with graphite)."], "members": [{"member": "Mo((CH3)3CN)2(N(CH3)2)2", "note": "No temperature can be given in RPBE. Any metal from the precursor by itself grows at this compound face's rates, though it would soon cover the face, so such growth may be false. The precursor's carbon has no sink in the model's main runs, so any that stays shuts the face, and limits the growth by assumption. A lack of deposition by the precursor alone, or a window's upper end, is therefore no sign that it's stable. In the other limit, if its carbon can also become graphite with no barrier, which may be too easy, the precursor alone first goes on depositing at 400 °C in rev-vdW-DF2. Only bare C atoms and chains become graphite, so any other fragments can jam the face, and delay that by over 100 K. Near or below the simulated amounts of N*, DFT's layers rebuild the face or react, so their saturation is unsure, and a real face may go on reacting.", "rev-vdW-DF2": 673.0, "r²SCAN+rVV10": 873.0, "optB88-vdW": 673.0}, {"member": "Mo(C6H6)2", "note": "No temperature can be given in RPBE. With shared crowding, 723 K. The precursor's carbon has no sink in the model's main runs, so any that stays shuts the face, and limits the growth by assumption. A lack of deposition by the precursor alone, or a window's upper end, is therefore no sign that it's stable. In the other limit, if its carbon can also become graphite with no barrier, which may be too easy, the precursor alone first goes on depositing at 475 °C in rev-vdW-DF2. Only bare C atoms and chains become graphite, so any other fragments can jam the face, and delay that by over 100 K.", "rev-vdW-DF2": 748.0, "r²SCAN+rVV10": 823.0, "optB88-vdW": 748.0}, {"member": "Mo(CO)6", "note": "No temperature can be given in RPBE. Any metal from the precursor by itself grows at this compound face's rates, though it would soon cover the face, so such growth may be false. The precursor's carbon has no sink in the model's main runs, so any that stays shuts the face, and limits the growth by assumption. A lack of deposition by the precursor alone, or a window's upper end, is therefore no sign that it's stable. Only bare C atoms and chains become graphite, so any other fragments can jam the face, and delay that by over 100 K.", "rev-vdW-DF2": 498.0, "r²SCAN+rVV10": 523.0, "optB88-vdW": 498.0}, {"member": "Mo(N(CH3)2)4", "note": "No temperature can be given in RPBE. Any metal from the precursor by itself grows at this compound face's rates, though it would soon cover the face, so such growth may be false. The precursor's carbon has no sink in the model's main runs, so any that stays shuts the face, and limits the growth by assumption. A lack of deposition by the precursor alone, or a window's upper end, is therefore no sign that it's stable. Only bare C atoms and chains become graphite, so any other fragments can jam the face, and delay that by over 100 K.", "rev-vdW-DF2": 498.0, "r²SCAN+rVV10": 523.0, "optB88-vdW": 473.0}, {"member": "MoH2Cp2", "note": "No temperature can be given in r²SCAN+rVV10. As the precursor lands, a ligand already lets go of much of its hold on the metal, so its binding includes that, and its first barriers aren't those of the whole molecule. Whether a search finds such a form is partly chance, and can make similar precursors' binding differ by over 2 eV. The precursor's carbon has no sink in the model's main runs, so any that stays shuts the face, and limits the growth by assumption. A lack of deposition by the precursor alone, or a window's upper end, is therefore no sign that it's stable. In the other limit, if its carbon can also become graphite with no barrier, which may be too easy, the precursor alone first goes on depositing at 575 °C in rev-vdW-DF2. Only bare C atoms and chains become graphite, so any other fragments can jam the face, and delay that by over 100 K.", "rev-vdW-DF2": 848.0, "optB88-vdW": 873.0, "RPBE": 823.0}], "agreement": {"all methods but RPBE": {"on_each_member's_sign": {"agree": 5, "disagree": 0}, "on_each_pair's_order": {"agree": 8, "disagree": 1, "too_close_to_tell": 1}}, "all methods": {"on_each_member's_sign": {"agree": 5, "disagree": 0}, "on_each_pair's_order": {"agree": 8, "disagree": 1, "too_close_to_tell": 1}}, "optB88-vdW against rev-vdW-DF2": {"on_each_member's_sign": {"agree": 5, "disagree": 0}, "on_each_pair's_order": {"agree": 9, "disagree": 0, "too_close_to_tell": 1}, "mean_difference": 0.0, "mean_absolute_difference_as_percent_of_the_mean_size": 1.5, "mean_absolute_difference_in_changes_between_members_as_percent_of_their_mean_size": 10.5}, "r²SCAN+rVV10 against rev-vdW-DF2": {"on_each_member's_sign": {"agree": 4, "disagree": 0}, "on_each_pair's_order": {"agree": 4, "disagree": 1, "too_close_to_tell": 1}, "mean_difference": 81.2, "mean_absolute_difference_as_percent_of_the_mean_size": 13.4, "mean_absolute_difference_in_changes_between_members_as_percent_of_their_mean_size": 62.2}}}, {"quantity": "the width of the film's window of self-limited growth up to 400 °C, in K (25 for each temperature in it)", "methods_and_checks": ["Our own mean-field simulations of thermal ALD on one face of the film, every 25 °C from 50 to 650 °C, with rate constants from plane-wave DFT: rev-vdW-DF2's structures and vibrations, and each functional's single points. Doses are 10 Pa of the precursor for 2 s and 100 Pa of each co-reactant for 10 s. optB88-vdW is close kin to rev-vdW-DF2, and RPBE has no dispersion, which can give a molecule a false barrier to landing. The model has only the film's own surface and buries free carbon only where a quantity says so, so it can miss the decomposition that ends a real window. It assumes that by-products never return, so that an uphill cycle can run, that a dose of Si or B limits itself, and that just one layer of a compound film can react in a cycle, and mixes freely. It also assumes that H and a co-reactant's own species don't crowd the precursor's, though in DFT's layers they do. Many windows rest on that, so a note gives rev-vdW-DF2's value with shared crowding where it differs. Each cycle has its own list of steps, whose choice can change a carbon-bearing precursor's growth hundreds of times, and decide whether there is any. A full layer can jam, since a step's products need their whole size in it, which can give a false lack of growth. Growth counts as the film's where it's near its composition, the precursor doesn't go on depositing with its residues, and no one foreign solid stays favoured, with over one atom a nm² of its foreign elements on the face, through all the doses (in unlimited growth, the precursor's) of the last cycle, or of most of the last ones where they swing. One usually is after some dose, so a real film may be impure. Growth doesn't count as self-limited where a longer dose of the precursor, or of a co-reactant with Al or Zn, was found to raise the deposit steeply, to several layers. All four functionals put every checked deposition from a halide, a carbonyl or RuO4 too far uphill, by about half of its enthalpy's mean size, so a lack of growth, or etching, may be false even where they agree. This model missed our pass mark against published processes (70% of each outcome right, and temperatures within 50 K, better than guessing their median and 75% in order). So did an earlier version, whose cases guided its changes. It ran at its own doses, on flat faces, and is fitted to no case, but wasn't built blind to any. Growth counted, self-limited or not, at any temperature that the paper tried, unless one foreign solid stayed favoured. The figures are rev-vdW-DF2's. Its new cases are too few for a pass. Of 6 processes that grew the metal, it grew it in 3, but all of those are just old cases with one more dose. In 6 that grew an oxide or a nitride, it grew no metal, but nothing else either. For 7 precursors, its temperatures of decomposition were a mean 219 K from the published ones (42% of the absolute temperature; +162 K with its sign), or 120 K (23%; +40 K) if their carbon can become graphite, against 85 K for guessing their median. Many of the published ones are only upper bounds, and one is disputed. On the old cases, which are no test of the changes, it grew the metal in 19 of the 24 that did (RPBE in 4, and rev-vdW-DF2 in 2 if every adsorbate crowds every other), and wrongly in 3 of the 11 that didn't. It was off by 78 K (16%; +58 K) in 18 lowest reported temperatures of growth, against 47 K for guessing, and by 267 K (50%; +255 K) in 8 of decomposition, or 126 K (24%; +37 K) with graphite, against 86 K. Temperatures outside 50 to 650 °C count as those ends, and without graphite 9 of the 15 precursors didn't decompose below 650 °C. Most of the processes that grew the metal burn the ligands of Ru, Rh or Ir, and none confirms the model's growth from a chloride, or of a silicide or an aluminide. The model also missed our pass mark on published processes for Co, Cu, Ni, Pt, W and four nitrides, with no silicide or aluminide among them. They were listed beforehand, but the model was then changed after runs on closely related cycles, and a few weren't calculated. In rev-vdW-DF2 it grew the metal in 13 of 15 that did (7 if every adsorbate crowds every other, and 4 in RPBE), though two of those were only a Cu precursor's own decomposition. The count stayed at 13 until more of nitrogen's steps were added, which made it 14, but that came after these results had been seen, so the gain is no test. It grew the metal in just 2 of 12 more that had been set aside as poorer tests. It grew a conducting nitride in 2 of 10 that did, and only from 450 °C. Of 28 that gave an oxide, another nitride or nothing, it wrongly grew the conductor in 11 (4 with that crowding), and nothing in 14. With O₂ or O₃ as the only co-reactant, all 12 processes of Co, Cu, Ni and W really gave oxides, but it gave the metal in 7. It was off by a mean 122 K (23% of the absolute temperature; +89 K with its sign) in 11 lowest reported temperatures of growth, most of all on the nitrides, against 79 K for guessing their median. In 11 temperatures of decomposition, many only bounds and none on Cu or Ni, it was off by 264 K (51%; +264 K), or 135 K (26%; +84 K) with graphite, against 66 K. Those figures count as 650 °C the 2 that didn't grow below that, and the 7 that didn't decompose (1 with graphite)."], "members": [{"member": "Mo((CH3)3CN)2(N(CH3)2)2", "note": "Any metal from the precursor by itself grows at this compound face's rates, though it would soon cover the face, so such growth may be false. The precursor's carbon has no sink in the model's main runs, so any that stays shuts the face, and limits the growth by assumption. A lack of deposition by the precursor alone, or a window's upper end, is therefore no sign that it's stable. In the other limit, if its carbon can also become graphite with no barrier, which may be too easy, the precursor alone first goes on depositing at 400 °C in rev-vdW-DF2. Only bare C atoms and chains become graphite, so any other fragments can jam the face, and delay that by over 100 K. Near or below the simulated amounts of N*, DFT's layers rebuild the face or react, so their saturation is unsure, and a real face may go on reacting.", "rev-vdW-DF2": 0.0, "r²SCAN+rVV10": 0.0, "optB88-vdW": 0.0, "RPBE": 0.0}, {"member": "Mo(C6H6)2", "note": "With shared crowding, 75 K. The model keeps such atoms on top, for another dose to remove, so a real film may be less pure, or that solid. The precursor's carbon has no sink in the model's main runs, so any that stays shuts the face, and limits the growth by assumption. A lack of deposition by the precursor alone, or a window's upper end, is therefore no sign that it's stable. In the other limit, if its carbon can also become graphite with no barrier, which may be too easy, the precursor alone first goes on depositing at 475 °C in rev-vdW-DF2. Only bare C atoms and chains become graphite, so any other fragments can jam the face, and delay that by over 100 K. ", "rev-vdW-DF2": 125.0, "r²SCAN+rVV10": 125.0, "optB88-vdW": 0.0, "RPBE": 0.0}, {"member": "Mo(CO)6", "note": "Any metal from the precursor by itself grows at this compound face's rates, though it would soon cover the face, so such growth may be false. The precursor's carbon has no sink in the model's main runs, so any that stays shuts the face, and limits the growth by assumption. A lack of deposition by the precursor alone, or a window's upper end, is therefore no sign that it's stable. Only bare C atoms and chains become graphite, so any other fragments can jam the face, and delay that by over 100 K.", "rev-vdW-DF2": 0.0, "r²SCAN+rVV10": 0.0, "optB88-vdW": 0.0, "RPBE": 0.0}, {"member": "Mo(N(CH3)2)4", "note": "Any metal from the precursor by itself grows at this compound face's rates, though it would soon cover the face, so such growth may be false. The precursor's carbon has no sink in the model's main runs, so any that stays shuts the face, and limits the growth by assumption. A lack of deposition by the precursor alone, or a window's upper end, is therefore no sign that it's stable. Only bare C atoms and chains become graphite, so any other fragments can jam the face, and delay that by over 100 K. Growth counts as self-limited at 525 to 650 °C in rev-vdW-DF2; 525 to 650 °C in r²SCAN+rVV10; 475 to 650 °C in optB88-vdW, though it's unlimited at a lower temperature. Only thresholds tell the two apart, so it may still rise in step with the dose.", "rev-vdW-DF2": 0.0, "r²SCAN+rVV10": 0.0, "optB88-vdW": 0.0, "RPBE": 0.0}, {"member": "Mo(PF3)6", "rev-vdW-DF2": 0.0, "r²SCAN+rVV10": 0.0, "optB88-vdW": 0.0, "RPBE": 0.0}, {"member": "MoBr4", "note": "With shared crowding, 75 K. Any metal from the precursor by itself grows at this compound face's rates, though it would soon cover the face, so such growth may be false. That rate is an upper bound, and the pressure can be several powers of ten off, so any etching, onset or end of growth there is unsure."}, {"member": "MoCl4", "note": "With shared crowding, 75 K. That rate is an upper bound, and the pressure can be several powers of ten off, so any etching, onset or end of growth there is unsure. In rev-vdW-DF2 at 250 to 400 °C a dose converts or removes nearly all of the main solid in the one layer within reach, so with a deeper reach it might go on."}, {"member": "MoCl5", "note": "The model keeps such atoms on top, for another dose to remove, so a real film may be less pure, or that solid. MoCl4 leaves as fast as its vapour pressure in the model allows at 50 to 75 °C in optB88-vdW. That rate is an upper bound, and the pressure can be several powers of ten off, so any etching, onset or end of growth there is unsure. In rev-vdW-DF2 at 100 to 400 °C a dose converts or removes nearly all of the main solid in the one layer within reach, so with a deeper reach it might go on.", "rev-vdW-DF2": 125.0, "r²SCAN+rVV10": 0.0, "optB88-vdW": 125.0, "RPBE": 0.0}, {"member": "MoF5", "note": "Any metal from the precursor by itself grows at this compound face's rates, though it would soon cover the face, so such growth may be false. That rate is an upper bound, and the pressure can be several powers of ten off, so any etching, onset or end of growth there is unsure.", "RPBE": 50.0}, {"member": "MoF6", "note": "The model keeps such atoms on top, for another dose to remove, so a real film may be less pure, or that solid. MoF4 or MoF5 leaves as fast as its vapour pressure in the model allows at 100 to 125 °C in rev-vdW-DF2; 50 °C in optB88-vdW. That rate is an upper bound, and the pressure can be several powers of ten off, so any etching, onset or end of growth there is unsure. In rev-vdW-DF2 at 75 to 400 °C a dose converts or removes nearly all of the main solid in the one layer within reach, so with a deeper reach it might go on. Near or below the simulated amounts of F*, DFT's layers rebuild the face or react, so their saturation is unsure, and a real face may go on reacting."}, {"member": "MoH2Cp2", "note": "As the precursor lands, a ligand already lets go of much of its hold on the metal, so its binding includes that, and its first barriers aren't those of the whole molecule. Whether a search finds such a form is partly chance, and can make similar precursors' binding differ by over 2 eV. The precursor's carbon has no sink in the model's main runs, so any that stays shuts the face, and limits the growth by assumption. A lack of deposition by the precursor alone, or a window's upper end, is therefore no sign that it's stable. In the other limit, if its carbon can also become graphite with no barrier, which may be too easy, the precursor alone first goes on depositing at 575 °C in rev-vdW-DF2. Only bare C atoms and chains become graphite, so any other fragments can jam the face, and delay that by over 100 K. ", "rev-vdW-DF2": 0.0, "r²SCAN+rVV10": 0.0, "optB88-vdW": 0.0, "RPBE": 0.0}, {"member": "MoI4", "note": "With shared crowding, 25 K. Any metal from the precursor by itself grows at this compound face's rates, though it would soon cover the face, so such growth may be false. MoI3 leaves as fast as its vapour pressure in the model allows at 400 to 475 °C in rev-vdW-DF2; 425 to 575 °C in r²SCAN+rVV10; 425 to 500 °C in optB88-vdW. That rate is an upper bound, and the pressure can be several powers of ten off, so any etching, onset or end of growth there is unsure. In rev-vdW-DF2 MoI4's dose is over 10,000 times its vapour pressure at 50 to 75 °C, so it would probably just condense there. The model doesn't let it, so any growth there may be false."}, {"member": "MoO2Br2", "note": "With shared crowding, 75 K. At 400 °C rev-vdW-DF2 favours solid SiO2 after MoO2Br2, by 0.84 eV an atom. The model keeps such atoms on top, for another dose to remove, so a real film may be less pure, or that solid. That rate is an upper bound, and the pressure can be several powers of ten off, so any etching, onset or end of growth there is unsure. Up to 400 °C the film is etched as MoO2Cl2 in only some functionals (400 °C in RPBE), so that may be their error.", "r²SCAN+rVV10": 0.0, "RPBE": 0.0}, {"member": "MoO2Cl2", "note": "With shared crowding, 25 K. MoO2Cl or SiO leaves as fast as its vapour pressure in the model allows at 450 and 550 to 650 °C in rev-vdW-DF2; 500 to 525 °C in r²SCAN+rVV10; 475 and 575 to 650 °C in optB88-vdW; 425 to 525 °C in RPBE. That rate is an upper bound, and the pressure can be several powers of ten off, so any etching, onset or end of growth there is unsure. Such swings need the model's uniform layer, and may not be real.", "rev-vdW-DF2": 0.0, "r²SCAN+rVV10": 0.0, "optB88-vdW": 0.0}, {"member": "MoOCl4", "note": "With shared crowding, 0 K. At 400 °C rev-vdW-DF2 favours solid MoO2 after MoOCl4, by 0.55 eV an atom. The model keeps such atoms on top, for another dose to remove, so a real film may be less pure, or that solid.", "rev-vdW-DF2": 50.0, "r²SCAN+rVV10": 0.0, "optB88-vdW": 50.0, "RPBE": 0.0}]}]}